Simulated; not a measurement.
{"property": "how strain changes a point defect's energies", "host": "wurtzite AlN", "formula": "AlN", "defect": "Ca on a site of Al paired with Ca on a site of Al", "symbol": "Ca_Al–Ca_Al", "method": "Plane-wave PAW DFT, in a supercell of 300 sites with one k-point at Γ, Gaussian smearing of 0.01 eV and no symmetry, at 0 K and without vibrations, dispersion or spin–orbit coupling. Each charge starts from its own lowest site, structure and spin, which a search of many sites, rebonded shapes and random moves had found in r²SCAN and HSE06, without strain and with an older build. HSE06 relaxed the atoms to 0.005 eV/Å without strain, and to 0.01 at each strain of the series. DD-r²SCAN and r²SCAN each moved the atoms again, without strain. Each method has its own lattice and elastic constants, and its cutoff's middle is 510 eV in HSE06, 570 eV in DD-r²SCAN and 570 eV in r²SCAN. DD-r²SCAN is a dielectric-dependent global hybrid on r²SCAN, whose 23.6% of exact exchange is the inverse of r²SCAN's optical permittivity. G₀W₀ gives only the slope of the host's gap, on r²SCAN's orbitals and lattice and among 6×6×2 k-points, and warned that its gap or screening isn't converged. Each relaxed cell was searched for lower electronic states, with an open shell's net spin held. A strained one starts from the unstrained structure and magnetic order, so another form may come lower under strain. Dipoles come from the stress less the perfect supercell's, averaged over the defect's own symmetry. Charged formation energies have Kumagai and Oba's correction, with r²SCAN's static permittivity and its slope in the strain. Their dipoles take the band edge's own slope, in place of the program's estimated offset.", "known_error": "Against measurements, and as a share of their mean size, HSE06 missed the volumes of 12 dopants in Si, Ge, GaAs and diamond by 20% on average, the pressure shifts of 16 levels in Si, Ge, GaAs and InP by 19%, and the traceless dipoles of 6 defects in Si and diamond by 26%, with every clear sign right. Most of those levels' shifts are largely the band's own. No other host was checked, and so no oxide or nitride.", "definitions": "Strain and stress are positive in tension. The conventional cell's a lies along x and its b in the plane of x and y, and tensors are listed as xx, yy, zz, yz, xz and xy. The elastic dipole is minus the formation energy's slope in the strain, with the atoms' chemical potentials fixed. The relaxation volume is that energy's slope in the pressure, where 1 Å³ is 6.24 meV/GPa. It's the crystal's change of volume at a fixed number of sites. An atom's listed neighbours are only its nearest, and may leave out bonds that are over about a tenth longer. A charged defect's values depend on where its electrons go, and have the Fermi level tied to the valence band's top unless they name the conduction band. Where a strain splits either edge, dipoles and slopes take its mean, while the series takes the highest valence state and the lowest conduction one. Under biaxial strain the crystal is a film on the named plane with a free face, and under uniaxial stress a bar along the named direction with free sides, both by linear elasticity. Slopes are for the printed orientation under each equivalent plane or direction. The series takes at each sign the one that lowers the energy most, as if the defect could turn. Each charge is oriented and turned by itself, so the difference of two charges' printed slopes needn't be a level's. The values hold only for the printed form and its copies under the host's symmetry. Any form on an unlike site or along an unlike bond (basal instead of along c, or the reverse) wasn't strained, though it can lie close in energy and have slopes of the other sign.", "notes": ["At the charge +1: Another spin lay close in the search, so the spin is uncertain.", "By the search it can also take the charge -2 and +2, at which it wasn't strained."], "host_crystal": {"space_group": "P6_3mc", "a_b_c_Å": {"HSE06": [3.105, 3.105, 4.968], "DD-r²SCAN": [3.094, 3.094, 4.951], "r²SCAN": [3.107, 3.107, 4.979]}, "volume_per_atom_Å3": {"HSE06": 10.37, "DD-r²SCAN": 10.26, "r²SCAN": 10.41}, "bulk_modulus_GPa": {"HSE06": 212, "DD-r²SCAN": 220, "r²SCAN": 210}, "elastic_constants_in_HSE06_GPa": {"C11": 406, "C12": 140, "C13": 110, "C33": 381, "C44": 123, "C66": 133}, "band_gap_eV": {"HSE06": 5.62, "DD-r²SCAN": 6.79, "r²SCAN": 4.91}, "gap_under_pressure_meV_per_GPa": {"HSE06": 43.7, "DD-r²SCAN": 43.8, "r²SCAN": 42.1, "G₀W₀": 47.5}, "dipole_to_add_per_unit_charge_for_the_conduction_band_in_HSE06_eV": [12.2, 12.2, 4.4, 0.0, 0.0, 0.0]}, "states": [{"charge": 1, "net_spin_μB": 3, "structure_in_HSE06": {"point_group_within_0.04_Å": "1", "in_words": "One Ca has 4 N at 2.15 to 2.28 Å and 3 Al at 2.98 Å, and lies 0.26 Å from a site of Al, which in the perfect crystal has 4 neighbours at a mean 1.89 Å. One Ca has 4 N at 2.16 to 2.25 Å and 2 Al at 3.05 to 3.08 Å, and lies 0.20 Å from a site of Al, which in the perfect crystal has 4 neighbours at a mean 1.89 Å. The host's other largest moves are N by 0.49 Å, N by 0.47 Å and N by 0.40 Å. The largest moments, in μB, are 0.67 on N, 0.64 on N, 0.64 on N and 0.12 on Ca.", "nearest_atoms_Å": ["Ca -0.88 0.40 -1.27", "Ca 0.88 -0.40 1.27", "N -0.75 2.51 -1.70", "N 0.80 -2.51 0.78", "N -2.70 -0.69 -1.77", "N 1.05 -0.58 -1.60", "N 2.74 0.66 0.72", "N -1.08 0.62 0.99", "N 0.80 -0.44 3.52", "Al -0.74 2.32 -3.54", "Al 0.88 -0.50 -3.50", "Al -2.38 -0.50 -3.68", "Al 0.86 -2.36 -1.07", "Al 2.49 0.47 -1.20"]}, "Bader_charges_and_volumes_in_HSE06": "Ca +1.44 e and 11.1 Å³; Ca +1.46 e and 11.3 Å³; the perfect host's Al +2.48 e and 3.7 Å³; the perfect host's N -2.48 e and 17.0 Å³", "elastic_dipole_eV": {"HSE06": [33.2, 32.6, 30.4, 0.9, -1.2, 1.1], "DD-r²SCAN": [34.8, 33.8, 31.4, 0.9, -1.3, 1.2], "r²SCAN": [32.4, 32.7, 29.7, 0.9, -1.2, 1.4]}, "relaxation_volume_Å3": {"HSE06": 24.2, "DD-r²SCAN": 24.1, "r²SCAN": 24.1}, "relaxation_volume_with_the_Fermi_level_at_the_conduction_band_Å3": {"HSE06": 31.2, "DD-r²SCAN": 31.2, "r²SCAN": 30.8}, "slopes_of_the_formation_energy": {"meV_per_%_of_biaxial_strain": {"(0 0 1)": {"HSE06": -483, "DD-r²SCAN": -509, "r²SCAN": -488}}, "meV_per_%_of_strain_under_uniaxial_stress": {"[1 0 0]": {"HSE06": -176, "DD-r²SCAN": -187, "r²SCAN": -172}, "[1 1 0]": {"HSE06": -181, "DD-r²SCAN": -192, "r²SCAN": -191}, "[0 1 0]": {"HSE06": -157, "DD-r²SCAN": -164, "r²SCAN": -159}}}}, {"charge": 0, "net_spin_μB": 2, "structure_in_HSE06": {"point_group_within_0.04_Å": "1", "in_words": "One Ca has 4 N at 2.16 to 2.28 Å, 1 N at 2.69 Å and 3 Al at 2.95 to 2.97 Å, and lies 0.29 Å from a site of Al, which in the perfect crystal has 4 neighbours at a mean 1.89 Å. One Ca has 4 N at 2.18 to 2.25 Å and 3 Al at 3.07 to 3.16 Å, and lies 0.15 Å from a site of Al, which in the perfect crystal has 4 neighbours at a mean 1.89 Å. The host's other largest moves are N by 0.48 Å, N by 0.47 Å, N by 0.31 Å and N by 0.30 Å. The largest moments, in μB, are 0.67 on N and 0.64 on N.", "nearest_atoms_Å": ["Ca -0.80 0.41 -1.31", "Ca 0.80 -0.41 1.31", "N -0.69 2.52 -1.72", "N 2.66 0.58 0.76", "N 1.10 -0.59 -1.64", "N 0.86 -2.53 0.77", "N -2.65 -0.69 -1.77", "N -1.10 0.66 0.94", "N 0.84 -0.45 3.56", "N -0.70 0.43 -4.00", "Al -0.69 2.32 -3.56", "Al 0.94 -0.50 -3.51", "Al -2.32 -0.50 -3.69", "Al 2.53 0.45 -1.08", "Al 0.92 -2.35 -1.07", "Al 2.47 2.27 1.44"]}, "Bader_charges_and_volumes_in_HSE06": "Ca +1.43 e and 11.0 Å³; Ca +1.44 e and 11.3 Å³", "elastic_dipole_eV": {"HSE06": [36.3, 35.9, 24.5, 1.0, -0.6, 0.8], "DD-r²SCAN": [37.9, 37.4, 25.2, 1.1, -0.6, 0.8], "r²SCAN": [35.6, 35.5, 23.9, 1.0, -0.7, 1.0]}, "relaxation_volume_Å3": {"HSE06": 24.0, "DD-r²SCAN": 24.0, "r²SCAN": 23.8}, "slopes_of_the_formation_energy": {"meV_per_%_of_biaxial_strain": {"(0 0 1)": {"HSE06": -580, "DD-r²SCAN": -611, "r²SCAN": -580}}, "meV_per_%_of_strain_under_uniaxial_stress": {"[1 0 0]": {"HSE06": -208, "DD-r²SCAN": -220, "r²SCAN": -208}, "[1 1 0]": {"HSE06": -214, "DD-r²SCAN": -225, "r²SCAN": -217}, "[0 1 0]": {"HSE06": -196, "DD-r²SCAN": -207, "r²SCAN": -196}}}}, {"charge": -1, "net_spin_μB": 1, "structure_in_HSE06": {"point_group_within_0.04_Å": "m", "in_words": "One Ca has 4 N at 2.17 to 2.27 Å, 3 Al at 2.98 to 2.99 Å and 1 Ca at 3.10 Å, and lies 0.17 Å from a site of Al, which in the perfect crystal has 4 neighbours at a mean 1.89 Å. One Ca has 4 N at 2.18 to 2.24 Å, 2 Al at 3.08 Å and 1 Ca at 3.10 Å, and lies on a site of Al, which in the perfect crystal has 4 neighbours at a mean 1.89 Å. The host's other largest moves are N by 0.46 Å, N by 0.34 Å, N by 0.34 Å and N by 0.33 Å. The largest moments, in μB, are 0.67 on N.", "nearest_atoms_Å": ["Ca -0.77 0.45 -1.27", "Ca 0.77 -0.45 1.27", "N -2.59 -0.62 -1.79", "N -0.76 2.56 -1.79", "N 0.79 -2.55 0.70", "N 2.60 0.59 0.70", "N 1.08 -0.62 -1.71", "N -1.13 0.65 0.97", "N 0.78 -0.45 3.51", "Al 0.87 -0.50 -3.57", "Al -2.38 -0.50 -3.61", "Al -0.76 2.31 -3.61", "Al 0.85 -2.37 -1.14", "Al 2.48 0.44 -1.14"]}, "Bader_charges_and_volumes_in_HSE06": "Ca +1.43 e and 11.0 Å³; Ca +1.44 e and 11.2 Å³", "elastic_dipole_eV": {"HSE06": [40.7, 41.4, 18.9, 0.8, -1.5, 0.6], "DD-r²SCAN": [42.4, 43.0, 19.5, 0.9, -1.5, 0.6], "r²SCAN": [40.1, 40.7, 18.3, 0.9, -1.6, 0.6]}, "relaxation_volume_Å3": {"HSE06": 24.8, "DD-r²SCAN": 24.7, "r²SCAN": 24.5}, "relaxation_volume_with_the_Fermi_level_at_the_conduction_band_Å3": {"HSE06": 17.8, "DD-r²SCAN": 17.7, "r²SCAN": 17.8}, "slopes_of_the_formation_energy": {"meV_per_%_of_biaxial_strain": {"(0 0 1)": {"HSE06": -712, "DD-r²SCAN": -744, "r²SCAN": -707}}, "meV_per_%_of_strain_under_uniaxial_stress": {"[1 0 0], [0 1 0]": {"HSE06": -249, "DD-r²SCAN": -261, "r²SCAN": -248}, "[1 1 0]": {"HSE06": -261, "DD-r²SCAN": -273, "r²SCAN": -261}}}}], "levels": [{"transition": "(+1/0)", "above_the_valence_band_eV": {"HSE06": 0.6, "DD-r²SCAN": 1.15, "r²SCAN": 0.17}, "growth_of_its_distance_from_the_valence_band_meV_per_GPa": {"HSE06": -1, "DD-r²SCAN": -1, "r²SCAN": -2}, "growth_of_its_distance_from_the_conduction_band_meV_per_GPa": {"HSE06": 45, "DD-r²SCAN": 45, "r²SCAN": 44}}, {"transition": "(0/-1)", "above_the_valence_band_eV": {"HSE06": 0.99, "DD-r²SCAN": 1.54, "r²SCAN": 0.59}, "growth_of_its_distance_from_the_valence_band_meV_per_GPa": {"HSE06": 5, "DD-r²SCAN": 5, "r²SCAN": 4}, "growth_of_its_distance_from_the_conduction_band_meV_per_GPa": {"HSE06": 39, "DD-r²SCAN": 39, "r²SCAN": 38}}], "agreement_of_the_methods": "Each of the defect's volumes and slopes has 3 methods. Of the 19 that aren't close to zero, they agree on every sign, and their range is a median 5% of the largest size. They agree on the order of the charges' volumes.", "series_in_HSE06": {"hydrostatic_pressure": {"volume_change_%": [-1.5, 0.0, 1.5], "pressure_GPa": [3.27, 0.0, -3.08], "band_gap_eV": [5.761, 5.623, 5.485], "charge_+1": {"change_in_formation_energy_meV": [482, 0, -475], "the_same_at_the_conduction_band_meV": [620, 0, -613], "mean_distance_from_Ca_to_its_4_nearest_N_Å": [2.197, 2.208, 2.22]}, "charge_0": {"change_in_formation_energy_meV": [479, 0, -472], "mean_distance_from_Ca_to_its_4_nearest_N_Å": [2.192, 2.204, 2.216]}, "charge_-1": {"change_in_formation_energy_meV": [494, 0, -487], "mean_distance_from_Ca_to_its_4_nearest_N_Å": [2.191, 2.202, 2.213]}, "(+1/0)_above_the_valence_band_eV": [0.599, 0.602, 0.605], "(0/-1)_above_the_valence_band_eV": [1.002, 0.987, 0.972]}, "biaxial_strain_on_(0 0 1)": {"strain_%": [-2.0, -1.0, 0.0, 1.0, 2.0], "stress_GPa": [-10.51, -5.05, 0.0, 4.65, 8.92], "volume_change_per_unit_strain": 1.42, "band_gap_eV": [6.014, 5.84, 5.623, 5.405, 5.189], "rise_of_the_valence_top_beyond_its_mean_slope_meV": [28, -2, 0, -4, -15], "charge_+1": {"change_in_formation_energy_meV": [943, 468, 0, -495, -1013], "the_same_at_the_conduction_band_meV": [1334, 686, 0, -713, -1447], "mean_distance_from_Ca_to_its_4_nearest_N_Å": [2.178, 2.192, 2.208, 2.224, 2.24]}, "charge_0": {"change_in_formation_energy_meV": [1127, 573, 0, -586, -1182], "mean_distance_from_Ca_to_its_4_nearest_N_Å": [2.175, 2.189, 2.204, 2.22, 2.237]}, "charge_-1": {"change_in_formation_energy_meV": [1351, 705, 0, -717, -1439], "mean_distance_from_Ca_to_its_4_nearest_N_Å": [2.173, 2.187, 2.202, 2.218, 2.234]}, "(+1/0)_above_the_valence_band_eV": [0.786, 0.707, 0.602, 0.512, 0.433], "(0/-1)_above_the_valence_band_eV": [1.212, 1.118, 0.987, 0.856, 0.73]}, "uniaxial_stress_along_[1 0 0]_unless_another_is_named": {"strain_%": [-1.0, 0.0, 1.0], "stress_GPa": [-3.53, 0.0, 3.35], "volume_change_per_unit_strain": 0.51, "band_gap_eV": [5.698, 5.623, 5.544], "charge_+1": {"direction": ["[0 1 0]", null, "[1 1 0]"], "change_in_formation_energy_meV": [146, 0, -193], "the_same_at_the_conduction_band_meV": [221, 0, -271], "mean_distance_from_Ca_to_its_4_nearest_N_Å": [2.204, 2.208, 2.215]}, "charge_0": {"direction": ["[0 1 0]", null, "[1 1 0]"], "change_in_formation_energy_meV": [187, 0, -222], "mean_distance_from_Ca_to_its_4_nearest_N_Å": [2.2, 2.204, 2.211]}, "charge_-1": {"direction": ["[1 0 0]", null, "[1 1 0]"], "change_in_formation_energy_meV": [240, 0, -267], "mean_distance_from_Ca_to_its_4_nearest_N_Å": [2.197, 2.202, 2.208]}, "(+1/0)_above_the_valence_band_eV": [0.643, 0.602, 0.573], "(0/-1)_above_the_valence_band_eV": [1.04, 0.987, 0.941]}}, "run_times": ["HSE06 relaxation and search for lower states of the perfect supercell, in the DFT code (300 atoms): 30 s on one H100.", "HSE06 relaxation and search for lower states, in the DFT code, 3 runs (300 atoms): 40 to 53 s each on one H100.", "HSE06 relaxations and searches for lower states under strain of the perfect supercell, in the DFT code, 5 runs (300 atoms): 50 to 97 s each on one H200.", "HSE06 relaxations and searches for lower states under strain, in the DFT code, 3 runs (300 atoms): 231 to 282 s each on one H100.", "DD-r²SCAN relaxation and search for lower states of the perfect supercell, in the DFT code (300 atoms): 43 s on one H200.", "DD-r²SCAN relaxation and search for lower states, in the DFT code, 3 runs (300 atoms): 51 to 74 s each on one H100.", "r²SCAN relaxation and search for lower states of the perfect supercell, in the DFT code (300 atoms): 66 s on 16 vCPUs (AMD EPYC).", "r²SCAN relaxation and search for lower states, in the DFT code, 3 runs (300 atoms): 251 to 399 s each on 16 vCPUs (AMD EPYC 9755, Intel Xeon 6975P-C)."]}